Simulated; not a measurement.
{"title": "Diffusion of Re through IrSi, as an interstitial", "series": ["Guests in IrSi, between the sites", "Re in silicides, between the sites"], "method": "Plane-wave PAW DFT in our DFT code, in a neutral periodic cell of the ideal crystal, of fixed size, at 0 K, with no zero-point energy or spin–orbit coupling. The learned potential PET-OMat-S 1.0 proposed starting structures, and gives none of the values. r²SCAN relaxed them with quicker settings: a 2×2×2 k-mesh, a smearing of 0.2 eV, coarser grids, larger cores for a host's late metals, and plane waves that fade out around 390 eV. r²SCAN's energies are single points at those structures, on a 6×6×5 mesh (interpolated from a coarser one) with that cutoff at 570 eV and a search for lower electronic and magnetic states, and are extrapolated from a smearing of 0.1 eV to none. PBEsol, RPBE and optB86b-vdW gave single points on the coarse mesh, with spin only where r²SCAN has moments and with those structures stretched to each one's own lattice, and take r²SCAN's correction for the mesh.", "search": "The potential found 22 forms and tried 114 paths between them. r²SCAN then made 26 relaxations, screened the saddles that could matter by single points, and made 20 climbing-image elastic bands, from bent starts. No saddle's vibrations were calculated. The search lets the guest push out a host atom that stays near, but adds no other defect to the ideal crystal. This is diffusion through the perfect lattice, while in a real film grain boundaries are often much faster.", "definitions": "The migration barrier is the highest saddle of the lowest path found on which the guest can travel without end, over the defect's lowest form. The highest saddle over the guest's own element is the solution energy plus the barrier. The guest comes from hexagonal close-packed Re. A relaxation volume is by how much the defect would swell the crystal at a fixed shape (which the bulk modulus also assumes), and directions are on the conventional cell's three axes.", "known_errors": "Interstitials' barriers in compounds haven't been checked against measurements. In tests, a final mesh 1.6 times as dense moved 9 barriers by 0.01 eV on average (0.4% of their size, and 0.03 eV at most), and 21 vacancies' formation energies by 0.03 eV on average (1.4% of their size, and 0.13 eV at most). Cells of twice the size moved 14 barriers by 0.09 eV on average (3.0% of their size, and 0.39 eV at most), and 12 vacancies' formation energies by 0.07 eV on average (2.3% of their size, and 0.29 eV at most). VASP in our DFT code's place moved 7 barriers by 0.01 eV on average (0.3% of their size, and 0.02 eV at most), and 4 vacancies' formation energies by 0.01 eV on average (0.3% of their size, and 0.02 eV at most). The search can miss a lower path or form. Of 53 routes that a test searched again, twice as hard and with other potentials, 4 ended with a saddle or a resting form over 0.1 eV lower, and 2 with one that much higher, by up to 23% of the barrier. ", "host": {"name": "IrSi", "structure": "MnP type", "space_group": "Pnma (62)", "r²SCAN lattice constants, Å": [5.54, 3.259, 6.265], "r²SCAN bulk modulus, GPa": 242, "supercell": "96 sites, at least 11.61 Å from their images", "formation energy, eV per atom": {"r²SCAN": -0.73, "PBEsol": -0.73, "RPBE": -0.66, "optB86b-vdW": -0.65}, "r²SCAN mean Bader charges, e": {"Ir": -1.32, "Si": 1.32}, "r²SCAN chemical potentials, in eV from the pure elements'": {"Ir-rich": {"Ir": 0.0, "Si": -1.46}, "Si-rich": {"Ir": -1.46, "Si": 0.0}}}, "values": {"migration barrier, eV": {"r²SCAN": 2.2, "PBEsol": 1.91, "RPBE": 2.13, "optB86b-vdW": 2.19}, "solution energy, eV": {"r²SCAN": 2.99, "PBEsol": 3.24, "RPBE": 2.71, "optB86b-vdW": 2.77}, "highest saddle over the guest's own element, eV": {"r²SCAN": 5.19, "PBEsol": 5.15, "RPBE": 4.84, "optB86b-vdW": 4.96}, "directions": "That barrier is for travel along [0 1 0] or any equivalent.", "migration barrier in all three dimensions, eV": {"r²SCAN": 2.51, "PBEsol": 2.42, "RPBE": 2.37, "optB86b-vdW": 2.47}, "agreement": "r²SCAN, PBEsol, RPBE and optB86b-vdW put the migration barrier from 1.91 to 2.20 eV, a spread of 13% of r²SCAN's value."}, "rates": {"about": "Each is log₁₀ of a rate in s⁻¹, as ν exp(−E/kT) with that functional's energy. ν is 3.9 THz, the frequency in a sine-shaped well of the limiting hop's r²SCAN height, length and mass. That leaves out the entropy and the number of equivalent hops, which can add two or more decades, and an error of 0.1 eV is 0.75 decades at 400 °C.", "one interstitial's passages over the highest saddle": {"100 °C": {"r²SCAN": -17.1, "PBEsol": -13.2, "RPBE": -16.1, "optB86b-vdW": -17.0}, "400 °C": {"r²SCAN": -3.9, "PBEsol": -1.7, "RPBE": -3.3, "optB86b-vdW": -3.8}, "800 °C": {"r²SCAN": 2.3, "PBEsol": 3.6, "RPBE": 2.6, "optB86b-vdW": 2.3}}}, "the lowest form, in r²SCAN": {"form": "The guest lies off the sites, 1.91 Å from the nearest.", "guest's nearest atoms' distances, Å": {"Si": [2.31, 2.33, 2.33, 2.42], "Ir": [2.51, 2.51, 2.71, 2.71, 2.73, 2.75]}, "guest's Bader charge, e": -0.68, "guest's Bader volume, Å³": 15.7, "guest's moment, μB": 0.0, "relaxation volume, Å³": 22.5, "atoms around the guest (x y z from it, Å)": "Si 2.30 0.00 -0.09; Si -0.19 1.88 -1.36; Si -0.19 -1.89 -1.36; Si -1.17 0.00 2.12; Ir 0.90 2.03 1.17; Ir 0.90 -2.03 1.17; Ir -1.89 -1.84 0.63; Ir -1.89 1.84 0.63; Ir 0.81 0.00 -2.61; Ir -1.92 0.00 -1.96"}, "the highest saddle, in r²SCAN": {"on a hop in which": "the guest moves 1.82 Å and an atom of Si moves 1.55 Å", "guest's nearest atoms' distances, Å": {"Si": [2.34, 2.36, 2.66, 2.75], "Ir": [2.52, 2.56, 2.71, 2.79, 3.01]}, "guest's Bader charge, e": -0.17, "guest's Bader volume, Å³": 16.4, "guest's moment, μB": 0.0, "relaxation volume, Å³": 19.0, "atoms around the guest (x y z from it, Å)": "Si -0.62 0.47 -2.21; Si 2.07 -0.99 0.55; Ir 0.71 0.74 2.31; Ir -2.07 0.61 1.37; Si 1.65 2.04 0.40; Ir 0.68 -1.52 -2.14; Si -0.33 -2.70 -0.36; Ir -2.10 -1.22 -1.36; Ir 0.74 2.30 -1.80; Ir 0.67 -2.47 1.83; Si -1.07 -1.01 2.85; Ir -2.01 2.25 -1.36"}, "path": {"about": "Energies here are r²SCAN's with the quicker settings, over form A, which is the lowest with the final ones. These hops can be repeated without end, and each round advances the guest by 3.26 Å along [0 1 0] on average.", "forms": {"A": {"energy, eV": 0.0, "form": "The guest lies off the sites, 1.91 Å from the nearest."}, "B": {"energy, eV": 1.94, "form": "The guest lies off the sites, 0.77 Å from the nearest. Empty or shared site: Si (0.8 Å from the guest). An atom of Si (2.4 Å from the guest) lies off the sites, 2.35 Å from an atom of Ir."}}, "hops": [{"from": "A", "to": "B", "in which": "the guest moves 1.82 Å and an atom of Si moves 1.55 Å", "top, eV": 2.17}, {"from": "B", "to": "A", "in which": "the guest moves 1.82 Å and an atom of Si moves 1.55 Å", "top, eV": 2.17}]}, "run_times": ["r²SCAN relaxation of the perfect supercell, in our DFT code (96 atoms): 40 s on 16 vCPUs (AMD EPYC).", "r²SCAN single points at the full cutoff, on the fine mesh with a search for lower electronic states, and on the coarse mesh, in our DFT code, 8 runs (96 to 97 atoms): 24 to 41 s each on one H100.", "single points in PBEsol, RPBE, optB86b-vdW, in our DFT code, 2 runs (96 to 97 atoms): 12 to 77 s each on one H100.", "relaxations of a reference crystal or molecule in each functional, in our DFT code, 8 runs (1 to 8 atoms): 8 to 105 s each on 8 vCPUs (AMD EPYC).", "a search for forms and paths with the learned potential PET-OMat-S 1.0, which only proposes structures, 2 runs (97 atoms): 904 to 1,934 s each on 8 vCPUs (AMD EPYC, Intel Xeon).", "a stretch of the search for the lowest path, which is many r²SCAN relaxations and elastic bands, in our DFT code (97 atoms): 1,134 s on one H100."]}